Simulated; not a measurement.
{"series": "added HF, on a rearranged form of fluorinated monoclinic ZrO₂(-111), with F", "what_changes": "the coverage", "about": "These values are gathered from the members' own records, and the series may have further members that aren't given here. A pair of members is compared in the methods that have both. The methods disagree on it if two put it in opposite orders, each by more than any stated margin, and it's otherwise too close to tell if one is within that margin. Signs are counted likewise. A percentage is null where the mean size is within the margin. Agreement between methods doesn't show that they're right.", "quantities": [{"quantity": "the mean energy of HF(g) → HF(surface, split or whole), in eV", "methods_and_checks": ["r²SCAN+rVV10, on the lowest structures that a search on learned potentials and DFT's relaxations found. A mean or a change counts from the starting surface. RPBE, rev-vdW-DF2 and HSE06 are single points on the r²SCAN+rVV10 structures and lattice, and of those only rev-vdW-DF2 has dispersion. The cell keeps the untreated lattice, so a modified layer can be strained. Energies have no zero-point, thermal or spin–orbit terms, and none is a barrier. These values haven't been checked against measurements. The starting surface is a rearranged form, which a search with nothing added found below the surface as it was first made."], "members": [{"member": "0.8 per nm², or 1/3 for each (1×1) cell of the unreconstructed face", "note": "Back bonds broken in the cell: 2 (2 of them to the starting surface's bridging OH, NHₓ or F). Added atoms that lie beneath a neighbour, other than H on N, O or a halogen: 0. Still whole: 0 of the 1 HF.", "r²SCAN+rVV10": -1.19, "RPBE": -0.17, "rev-vdW-DF2": -0.89, "HSE06": -0.77}, {"member": "1.5 per nm², or 2/3 for each (1×1) cell of the unreconstructed face", "note": "Back bonds broken in the cell: 20 (11 of them to the starting surface's bridging OH, NHₓ or F). Added atoms that lie beneath a neighbour, other than H on N, O or a halogen: 0. Atoms other than H, N, O, S and halogens that lie over 1.2 Å from the starting places that they best match: 3 Zr (up to 3.3 Å). Still whole: 0 of the 2 HF. New bonds among the surface's own atoms: 5 Zr–F and 9 Zr–O. Formed, and still on the surface: 1 H₂O (1 bonded to an atom of the surface).", "r²SCAN+rVV10": -1.22, "RPBE": -1.13, "rev-vdW-DF2": -1.17, "HSE06": -1.24}, {"member": "3.0 per nm², or 4/3 for each (1×1) cell of the unreconstructed face", "note": "Back bonds broken in the cell: 21 (9 of them to the starting surface's bridging OH, NHₓ or F). Added atoms that lie beneath a neighbour, other than H on N, O or a halogen: 0. Atoms other than H, N, O, S and halogens that lie over 1.2 Å from the starting places that they best match: 3 Zr (up to 3.3 Å; 1 lifted by over 1.5 Å, and at most 2.1). Still whole: 0 of the 4 HF. New bonds among the surface's own atoms: 9 Zr–O and 6 Zr–F. Formed, and still on the surface: 2 H₂O (2 bonded to an atom of the surface).", "r²SCAN+rVV10": -1.31, "RPBE": -1.01, "rev-vdW-DF2": -1.2, "HSE06": -1.19}, {"member": "4.5 per nm², or 2 for each (1×1) cell of the unreconstructed face", "note": "Back bonds broken in the cell: 21 (8 of them to the starting surface's bridging OH, NHₓ or F). Added atoms that lie beneath a neighbour, other than H on N, O or a halogen: 0. Atoms other than H, N, O, S and halogens that lie over 1.2 Å from the starting places that they best match: 3 Zr (up to 4.5 Å; 1 lifted by over 1.5 Å, and at most 2.6). Still whole: 0 of the 6 HF. New bonds among the surface's own atoms: 7 Zr–O and 5 Zr–F. Formed, and still on the surface: 3 H₂O (2 bonded to an atom of the surface).", "r²SCAN+rVV10": -1.27, "RPBE": -0.86, "rev-vdW-DF2": -1.12, "HSE06": -1.11}, {"member": "6.0 per nm², or 8/3 for each (1×1) cell of the unreconstructed face", "note": "Back bonds broken in the cell: 23 (8 of them to the starting surface's bridging OH, NHₓ or F). Added atoms that lie beneath a neighbour, other than H on N, O or a halogen: 0. Atoms other than H, N, O, S and halogens that lie over 1.2 Å from the starting places that they best match: 3 Zr (up to 5.5 Å; 1 lifted by over 1.5 Å, and at most 3.2). Still whole: 0 of the 8 HF. New bonds among the surface's own atoms: 7 Zr–O and 4 Zr–F. Formed, and still on the surface: 1 H₂O and 2 H₃O⁺.", "r²SCAN+rVV10": -1.21, "RPBE": -0.92, "rev-vdW-DF2": -1.11, "HSE06": -1.09}], "agreement": {"margin": 0.03, "all methods": {"on_each_member's_sign": {"agree": 5, "disagree": 0}, "on_each_pair's_order": {"agree": 4, "disagree": 3, "too_close_to_tell": 3}}, "RPBE against r²SCAN+rVV10": {"on_each_member's_sign": {"agree": 5, "disagree": 0}, "on_each_pair's_order": {"agree": 4, "disagree": 3, "too_close_to_tell": 3}, "mean_difference": 0.422, "mean_absolute_difference_as_percent_of_the_mean_size": 34.0, "mean_absolute_difference_in_changes_between_members_as_percent_of_their_mean_size": 660.0}, "rev-vdW-DF2 against r²SCAN+rVV10": {"on_each_member's_sign": {"agree": 5, "disagree": 0}, "on_each_pair's_order": {"agree": 4, "disagree": 1, "too_close_to_tell": 5}, "mean_difference": 0.142, "mean_absolute_difference_as_percent_of_the_mean_size": 11.5, "mean_absolute_difference_in_changes_between_members_as_percent_of_their_mean_size": 183.3}, "HSE06 against r²SCAN+rVV10": {"on_each_member's_sign": {"agree": 5, "disagree": 0}, "on_each_pair's_order": {"agree": 4, "disagree": 2, "too_close_to_tell": 4}, "mean_difference": 0.16, "mean_absolute_difference_as_percent_of_the_mean_size": 13.5, "mean_absolute_difference_in_changes_between_members_as_percent_of_their_mean_size": 306.7}}}, {"quantity": "the rise of the vacuum level over the slab's inside, in eV", "methods_and_checks": ["r²SCAN+rVV10, on the lowest structures that a search on learned potentials and DFT's relaxations found. A mean or a change counts from the starting surface. RPBE, rev-vdW-DF2 and HSE06 are single points on the r²SCAN+rVV10 structures and lattice, and of those only rev-vdW-DF2 has dispersion. The cell keeps the untreated lattice, so a modified layer can be strained. Energies have no zero-point, thermal or spin–orbit terms, and none is a barrier. These values haven't been checked against measurements. The starting surface is a rearranged form, which a search with nothing added found below the surface as it was first made. A rebuilt layer's shift of levels depends on the structure that its search ended in, which all the methods share. In 76 such layers a second search moved it by a mean 22% (0.24 eV) in r²SCAN+rVV10, and by up to 2 eV, with a change of sign. It moved 78 plain overlayers' shifts by a mean 4%, and seven of those by 0.05 to 0.5 eV."], "members": [{"member": "0.8 per nm², or 1/3 for each (1×1) cell of the unreconstructed face", "r²SCAN+rVV10": 0.04, "RPBE": 0.04, "rev-vdW-DF2": 0.04, "HSE06": 0.05}, {"member": "1.5 per nm², or 2/3 for each (1×1) cell of the unreconstructed face", "r²SCAN+rVV10": 0.21, "RPBE": 0.21, "rev-vdW-DF2": 0.2, "HSE06": 0.22}, {"member": "3.0 per nm², or 4/3 for each (1×1) cell of the unreconstructed face", "r²SCAN+rVV10": -0.37, "RPBE": -0.34, "rev-vdW-DF2": -0.36, "HSE06": -0.38}, {"member": "4.5 per nm², or 2 for each (1×1) cell of the unreconstructed face", "r²SCAN+rVV10": -0.55, "RPBE": -0.51, "rev-vdW-DF2": -0.53, "HSE06": -0.56}, {"member": "6.0 per nm², or 8/3 for each (1×1) cell of the unreconstructed face", "r²SCAN+rVV10": -0.58, "RPBE": -0.57, "rev-vdW-DF2": -0.56, "HSE06": -0.6}], "agreement": {"margin": 0.03, "all methods": {"on_each_member's_sign": {"agree": 5, "disagree": 0}, "on_each_pair's_order": {"agree": 9, "disagree": 0, "too_close_to_tell": 1}}, "RPBE against r²SCAN+rVV10": {"on_each_member's_sign": {"agree": 5, "disagree": 0}, "on_each_pair's_order": {"agree": 9, "disagree": 0, "too_close_to_tell": 1}, "mean_difference": 0.016, "mean_absolute_difference_as_percent_of_the_mean_size": 4.6, "mean_absolute_difference_in_changes_between_members_as_percent_of_their_mean_size": 5.1}, "rev-vdW-DF2 against r²SCAN+rVV10": {"on_each_member's_sign": {"agree": 5, "disagree": 0}, "on_each_pair's_order": {"agree": 9, "disagree": 0, "too_close_to_tell": 1}, "mean_difference": 0.008, "mean_absolute_difference_as_percent_of_the_mean_size": 3.4, "mean_absolute_difference_in_changes_between_members_as_percent_of_their_mean_size": 3.7}, "HSE06 against r²SCAN+rVV10": {"on_each_member's_sign": {"agree": 5, "disagree": 0}, "on_each_pair's_order": {"agree": 9, "disagree": 0, "too_close_to_tell": 1}, "mean_difference": -0.004, "mean_absolute_difference_as_percent_of_the_mean_size": 3.4, "mean_absolute_difference_in_changes_between_members_as_percent_of_their_mean_size": 3.7}}}, {"quantity": "the energy to take off ZrF₄(g), in eV", "methods_and_checks": ["r²SCAN+rVV10. Each value is one local removal from the lowest structure that a search found, with ligands from within 5 Å. What stays behind was only relaxed, so a value is an upper bound, and can jump by several eV between members with the atom that was within reach and how well its hole heals. All the methods share those structures, so their agreement doesn't make such a jump a trend in etching. None has been checked against a measurement. RPBE, rev-vdW-DF2 and HSE06 are single points on the r²SCAN+rVV10 structures and lattice, and of those only rev-vdW-DF2 has dispersion. The cell keeps the untreated lattice, so a modified layer can be strained. Energies have no zero-point, thermal or spin–orbit terms, and none is a barrier."], "members": [{"member": "0.8 per nm², or 1/3 for each (1×1) cell of the unreconstructed face", "note": "Bonds cut: 6 Zr–F. It had 4 of its 4 ligands already.", "r²SCAN+rVV10": 2.75, "RPBE": 0.01, "rev-vdW-DF2": 1.94, "HSE06": 1.47}, {"member": "1.5 per nm², or 2/3 for each (1×1) cell of the unreconstructed face", "note": "Bonds cut: 3 Zr–F. It had 4 of its 4 ligands already.", "r²SCAN+rVV10": 2.61, "RPBE": 1.15, "rev-vdW-DF2": 2.14, "HSE06": 1.99}, {"member": "3.0 per nm², or 4/3 for each (1×1) cell of the unreconstructed face", "note": "Bonds cut: 3 Zr–F. It had 4 of its 4 ligands already.", "r²SCAN+rVV10": 2.66, "RPBE": 0.77, "rev-vdW-DF2": 2.12, "HSE06": 1.81}, {"member": "4.5 per nm², or 2 for each (1×1) cell of the unreconstructed face", "note": "Bonds cut: 4 Zr–F and 1 Zr–O. It had 4 of its 4 ligands already. With the rest in its lowest known form it would be 2.25 eV in r²SCAN+rVV10.", "r²SCAN+rVV10": 2.74, "RPBE": 0.7, "rev-vdW-DF2": 2.1, "HSE06": 1.86}, {"member": "6.0 per nm², or 8/3 for each (1×1) cell of the unreconstructed face", "note": "Bonds cut: 2 Zr–F. It had 4 of its 4 ligands already.", "r²SCAN+rVV10": 2.35, "RPBE": 1.04, "rev-vdW-DF2": 1.93, "HSE06": 1.8}], "agreement": {"margin": 0.03, "all methods": {"on_each_member's_sign": {"agree": 4, "disagree": 0, "too_close_to_tell": 1}, "on_each_pair's_order": {"agree": 1, "disagree": 8, "too_close_to_tell": 1}}, "RPBE against r²SCAN+rVV10": {"on_each_member's_sign": {"agree": 4, "disagree": 0, "too_close_to_tell": 1}, "on_each_pair's_order": {"agree": 1, "disagree": 8, "too_close_to_tell": 1}, "mean_difference": -1.89, "mean_absolute_difference_as_percent_of_the_mean_size": 72.0, "mean_absolute_difference_in_changes_between_members_as_percent_of_their_mean_size": 369.9}, "rev-vdW-DF2 against r²SCAN+rVV10": {"on_each_member's_sign": {"agree": 5, "disagree": 0}, "on_each_pair's_order": {"agree": 3, "disagree": 3, "too_close_to_tell": 4}, "mean_difference": -0.576, "mean_absolute_difference_as_percent_of_the_mean_size": 22.0, "mean_absolute_difference_in_changes_between_members_as_percent_of_their_mean_size": 102.2}, "HSE06 against r²SCAN+rVV10": {"on_each_member's_sign": {"agree": 5, "disagree": 0}, "on_each_pair's_order": {"agree": 3, "disagree": 5, "too_close_to_tell": 2}, "mean_difference": -0.836, "mean_absolute_difference_as_percent_of_the_mean_size": 31.9, "mean_absolute_difference_in_changes_between_members_as_percent_of_their_mean_size": 184.9}}}, {"quantity": "the energy to take off H₂O(g), in eV", "methods_and_checks": ["r²SCAN+rVV10. Each value is one local removal from the lowest structure that a search found, with ligands from within 5 Å. What stays behind was only relaxed, so a value is an upper bound, and can jump by several eV between members with the atom that was within reach and how well its hole heals. All the methods share those structures, so their agreement doesn't make such a jump a trend in etching. None has been checked against a measurement. RPBE, rev-vdW-DF2 and HSE06 are single points on the r²SCAN+rVV10 structures and lattice, and of those only rev-vdW-DF2 has dispersion. The cell keeps the untreated lattice, so a modified layer can be strained. Energies have no zero-point, thermal or spin–orbit terms, and none is a barrier."], "members": [{"member": "1.5 per nm², or 2/3 for each (1×1) cell of the unreconstructed face", "note": "Bonds cut: 1 Zr–O. It had 2 of its 2 ligands already. With the rest in its lowest known form it would be 1.12 eV in r²SCAN+rVV10.", "r²SCAN+rVV10": 1.59, "RPBE": 0.47, "rev-vdW-DF2": 1.31, "HSE06": 1.13}, {"member": "3.0 per nm², or 4/3 for each (1×1) cell of the unreconstructed face", "note": "Bonds cut: 1 Zr–O. It had 2 of its 2 ligands already.", "r²SCAN+rVV10": 1.4, "RPBE": 0.46, "rev-vdW-DF2": 1.18, "HSE06": 1.0}, {"member": "4.5 per nm², or 2 for each (1×1) cell of the unreconstructed face", "note": "Bonds cut: none. It had 2 of its 2 ligands already.", "r²SCAN+rVV10": 1.08, "RPBE": 0.58, "rev-vdW-DF2": 0.99, "HSE06": 0.89}, {"member": "6.0 per nm², or 8/3 for each (1×1) cell of the unreconstructed face", "note": "Bonds cut: 1 O–H. It had 2 of its 2 ligands already.", "r²SCAN+rVV10": 1.14, "RPBE": 0.71, "rev-vdW-DF2": 1.06, "HSE06": 0.95}], "agreement": {"margin": 0.03, "all methods": {"on_each_member's_sign": {"agree": 4, "disagree": 0}, "on_each_pair's_order": {"agree": 1, "disagree": 4, "too_close_to_tell": 1}}, "RPBE against r²SCAN+rVV10": {"on_each_member's_sign": {"agree": 4, "disagree": 0}, "on_each_pair's_order": {"agree": 1, "disagree": 4, "too_close_to_tell": 1}, "mean_difference": -0.748, "mean_absolute_difference_as_percent_of_the_mean_size": 57.4, "mean_absolute_difference_in_changes_between_members_as_percent_of_their_mean_size": 140.2}, "rev-vdW-DF2 against r²SCAN+rVV10": {"on_each_member's_sign": {"agree": 4, "disagree": 0}, "on_each_pair's_order": {"agree": 6, "disagree": 0}, "mean_difference": -0.167, "mean_absolute_difference_as_percent_of_the_mean_size": 12.9, "mean_absolute_difference_in_changes_between_members_as_percent_of_their_mean_size": 40.8}, "HSE06 against r²SCAN+rVV10": {"on_each_member's_sign": {"agree": 4, "disagree": 0}, "on_each_pair's_order": {"agree": 6, "disagree": 0}, "mean_difference": -0.31, "mean_absolute_difference_as_percent_of_the_mean_size": 23.8, "mean_absolute_difference_in_changes_between_members_as_percent_of_their_mean_size": 57.0}}}]}